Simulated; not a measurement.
{"material": "amorphous Al₇₄Si₁₉Ti₇ oxide", "family": "silicate, aluminate and oxynitride glasses", "design": {"Al": 74, "Mg": 0, "Sr": 0, "La": 0, "Y": 0, "Sc": 0, "Ta": 0, "Ti": 7, "nitrogen": 0}, "nominal_atomic_percent": {"Al": 28.14, "Si": 7.22, "Ti": 2.66, "O": 61.98}, "method": "One small cell of this glass, which a learned potential quenched from the melt. r²SCAN in the DFT code relaxed the atoms without spin, in a cell whose volume the potential had set, and HSE06 was run on the result. A gap lies between a cell's highest filled and lowest empty levels at Γ, so tail and defect states count. The formation energy is from the elements' crystals and O₂ and N₂ molecules, with no correction. The quench is many orders of magnitude faster than any real melt's, and the glass has no hydrogen or pores, so a deposited film may be denser or lighter. This composition may crystallise or unmix when it is really melted.", "check_against_measurements": "None of these values has been checked against measurements.", "atoms_in_the_cell": {"Al": 22, "O": 49, "Si": 6, "Ti": 2}, "shows_crystalline_order": false, "formation_energy_ev_per_atom": -3.071, "r2scan_gap_ev": 2.744, "hse06_gap_ev": 4.152, "relaxation": {"converged": true, "steps": 5, "energy_change_ev": -0.071, "largest_force_left_ev_per_angstrom": 0.041}, "structure_from_the_learned_potential": {"cubic_cell_side_angstrom": 9.882, "positions_angstrom": {"Al": [[2.547, 0.602, 1.609], [8.13, 2.871, 2.956], [9.635, 6.815, 8.64], [9.783, 2.623, 8.612], [4.398, 5.723, 0.226], [1.15, 2.993, 3.455], [4.087, 3.449, 2.432], [2.215, 5.411, 3.824], [4.83, 8.677, 0.694], [8.868, 4.505, 1.038], [4.075, 0.306, 7.727], [7.743, 8.388, 3.493], [8.315, 9.669, 7.891], [0.311, 4.776, 6.29], [1.212, 9.632, 8.668], [8.784, 2.189, 5.737], [7.633, 5.207, 4.433], [2.976, 2.457, 9.621], [5.342, 7.711, 7.607], [1.589, 5.085, 9.343], [6.411, 5.852, 1.959], [9.659, 7.522, 5.763]], "O": [[1.955, 1.446, 3.056], [1.546, 6.709, 2.85], [8.059, 8.87, 1.886], [5.712, 0.089, 1.305], [8.144, 6.036, 8.017], [9.033, 5.881, 5.418], [1.505, 7.237, 5.852], [3.227, 8.81, 1.404], [3.739, 5.644, 4.568], [2.72, 6.275, 0.205], [9.586, 3.219, 6.92], [7.305, 5.452, 0.429], [9.313, 8.61, 4.424], [6.31, 3.832, 8.252], [2.426, 9.464, 7.33], [7.977, 3.302, 4.676], [3.673, 2.121, 1.314], [0.899, 5.617, 7.78], [1.483, 3.308, 9.189], [1.199, 4.273, 4.829], [6.2, 5.196, 5.412], [9.372, 8.254, 7.385], [6.664, 9.377, 4.432], [0.798, 8.12, 9.506], [4.665, 8.885, 8.796], [8.664, 3.365, 9.633], [4.878, 3.312, 3.971], [9.814, 0.87, 8.2], [0.142, 5.744, 0.355], [6.777, 8.624, 7.045], [2.366, 9.318, 4.752], [9.721, 3.436, 2.347], [0.988, 9.311, 2.1], [7.185, 6.721, 3.382], [4.097, 7.779, 6.4], [4.981, 4.727, 1.605], [0.054, 1.599, 4.532], [2.171, 0.806, 9.724], [7.645, 0.101, 9.444], [3.839, 4.217, 9.128], [2.443, 4.049, 2.691], [5.516, 6.214, 8.554], [5.31, 7.062, 1.109], [7.579, 4.536, 2.598], [5.065, 0.576, 6.336], [4.16, 1.981, 8.323], [4.237, 3.854, 6.485], [7.681, 1.57, 1.986], [7.778, 0.895, 6.455]], "Si": [[4.754, 3.503, 7.942], [7.311, 0.23, 1.152], [2.648, 8.342, 6.035], [4.786, 4.521, 5.07], [6.941, 5.292, 8.73], [6.465, 9.837, 5.922]], "Ti": [[0.894, 9.881, 3.846], [1.699, 7.632, 1.335]]}}, "structure_relaxed_by_dft": {"cubic_cell_side_angstrom": 9.882, "positions_angstrom": {"Al": [[2.545, 0.596, 1.595], [8.14, 2.869, 2.951], [9.637, 6.825, 8.646], [9.774, 2.628, 8.616], [4.398, 5.725, 0.248], [1.148, 2.999, 3.444], [4.1, 3.422, 2.44], [2.237, 5.403, 3.827], [4.843, 8.672, 0.702], [8.858, 4.515, 1.037], [4.091, 0.312, 7.736], [7.727, 8.392, 3.488], [8.296, 9.673, 7.887], [0.311, 4.782, 6.286], [1.203, 9.631, 8.658], [8.795, 2.184, 5.726], [7.632, 5.204, 4.429], [2.974, 2.461, 9.626], [5.343, 7.698, 7.599], [1.594, 5.093, 9.35], [6.403, 5.851, 1.97], [9.655, 7.532, 5.756]], "O": [[1.933, 1.439, 3.033], [1.56, 6.699, 2.842], [8.039, 8.859, 1.878], [5.712, 0.093, 1.32], [8.154, 6.028, 8.022], [9.033, 5.891, 5.423], [1.502, 7.229, 5.866], [3.229, 8.806, 1.387], [3.755, 5.626, 4.572], [2.722, 6.275, 0.221], [9.579, 3.224, 6.921], [7.314, 5.482, 0.435], [9.306, 8.623, 4.423], [6.311, 3.843, 8.255], [2.435, 9.464, 7.329], [7.997, 3.305, 4.669], [3.667, 2.105, 1.313], [0.891, 5.61, 7.789], [1.472, 3.313, 9.216], [1.206, 4.285, 4.829], [6.208, 5.178, 5.421], [9.364, 8.257, 7.378], [6.65, 9.401, 4.411], [0.779, 8.129, 9.503], [4.688, 8.883, 8.792], [8.663, 3.376, 9.634], [4.884, 3.299, 3.984], [9.808, 0.875, 8.197], [0.148, 5.763, 0.369], [6.769, 8.616, 7.023], [2.342, 9.311, 4.754], [9.724, 3.447, 2.335], [1.005, 9.305, 2.081], [7.167, 6.724, 3.403], [4.104, 7.785, 6.382], [4.982, 4.715, 1.611], [0.066, 1.606, 4.517], [2.17, 0.807, 9.708], [7.633, 0.083, 9.442], [3.828, 4.213, 9.146], [2.457, 4.045, 2.694], [5.522, 6.206, 8.552], [5.313, 7.058, 1.112], [7.564, 4.529, 2.597], [5.066, 0.588, 6.334], [4.166, 1.987, 8.338], [4.235, 3.864, 6.498], [7.705, 1.565, 1.978], [7.78, 0.883, 6.441]], "Si": [[4.75, 3.518, 7.953], [7.31, 0.23, 1.154], [2.648, 8.342, 6.034], [4.797, 4.503, 5.074], [6.95, 5.294, 8.739], [6.459, 9.83, 5.909]], "Ti": [[0.889, 0.004, 3.833], [1.676, 7.63, 1.351]]}}, "run_times": ["a learned potential's quench at 7 K/ps in LAMMPS, 4 melts to a run, 4 runs (397 to 400 atoms): 2,873 to 3,052 s each on 4 vCPUs (Intel Xeon).", "a learned potential's quench of 6 small cells in LAMMPS (79 atoms): 176 s on 4 vCPUs (AMD EPYC).", "r²SCAN relaxation, 6 runs (76 to 79 atoms): 17 to 47 s each on 16 vCPUs (AMD EPYC, Intel Xeon).", "r²SCAN single point, 6 runs (76 to 79 atoms): 5 to 8 s each on 16 vCPUs (AMD EPYC, Intel Xeon).", "HSE06 single point, 6 runs (76 to 79 atoms): 15 to 28 s each on 16 vCPUs (AMD EPYC, Intel Xeon)."]}